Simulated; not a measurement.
{"formula": "Ba6Ag16N", "space_group": "Im-3m", "property": "plasma frequency and Fermi velocity", "method": {"name": "r²SCAN", "program": "The DFT code and BoltzTraP2 26.3.1", "known_error": "In our tests on 28 metals, its plasma frequencies missed the measured ones by 13% in the median and were mostly too high, most of all in the magnets Fe and FeSn, at 1.7 and 2.6 times the measured."}, "notes": ["BoltzTraP2 interpolated the bands from 120 irreducible k-points. The sums over the Fermi surface are at 300 K, without spin–orbit coupling. The plasma frequency is Drude's, unscreened. All electrons are taken to have one mean free path λ, which isn't calculated. Correlations that make electrons heavier are left out."], "values": {"plasma_frequency_eV": 3.21, "rms_fermi_velocity_1e5_m_per_s": 6.35, "resistivity_times_mean_free_path_1e-16_ohm_m2": 31.4}, "structure": {"cell": {"a": 10.316}, "sites": [["Ba", "12e", 0.2683, 0, 0], ["Ag", "8c", 0.25, 0.25, 0.25], ["Ag", "24h", 0, 0.3325, 0.3325], ["N", "2a", 0, 0, 0]], "relaxed_in": "r²SCAN", "starting_structure": "a guess, made by putting other elements into another crystal's structure, and relaxing or resizing it with learned potentials"}, "ground_state": {"method": "r²SCAN", "program": "dft", "energy_above_hull_meV_per_atom": 16, "magnetic_order": "none"}, "notes_on_the_results": {"notes": ["On their own k-mesh, these sums have 0.23 states per eV and atom at the Fermi level."]}, "run_times": {"this_property": ["r²SCAN single point with band energies, 7 runs (23 atoms, 5×5×5 k-mesh): from 21 s (bands at 16 k-points) to 2.8 min (bands at 320 k-points) on 16 vCPUs, summing to 7.3 min.", "BoltzTraP2, band interpolation and Boltzmann transport, 4 runs (23 atoms, 7 bands): from 3 s (16 irreducible k-points) to 5 s (56 irreducible k-points) on 4 vCPUs (AMD EPYC), summing to 16 s.", "Together these used 2.0 vCPU-hours."]}}